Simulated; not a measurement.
{"formula": "Be4B6O12Se", "space_group": "I-43m", "property": "elastic stiffness", "method": {"name": "r²SCAN, from the stresses under strains of about 1% with the atoms relaxed, at 0 K", "program": "dft", "known_error": "In our tests of r²SCAN on semiconductors and insulators without moments, the bulk modulus was typically 6% from the measured one (167 crystals), and the shear modulus 4%, mostly too high (57)."}, "notes": ["The constants are the independent ones, in Voigt's notation.", "The first three moduli are a polycrystal's, as Hill's means of Reuss's and Voigt's bounds, and they give the sound speeds and the Debye temperature. The hydrostatic bulk modulus is a single crystal's, in the limit of zero pressure. The minimum conductivity is Cahill's estimate of what vibrations alone would carry in the same solid fully disordered, at high temperature, and isn't the crystal's.", "An elastically stable crystal can still have unstable vibrations.", "The remaining notes are on the crystal's structure and ground state.", "The gap in r²SCAN is typically 20 to 30% too narrow, by our tests."], "values": {"bulk_modulus_GPa": 204, "shear_modulus_GPa": 140, "young_modulus_GPa": 342, "poisson_ratio": 0.22, "elastically_stable": true, "elastic_constants_GPa": {"C11": 354, "C12": 130, "C44": 163}, "density_g_per_cm3": 3.3, "hydrostatic_bulk_modulus_GPa": 204, "bulk_modulus_bounds_GPa": [204, 204], "shear_modulus_bounds_GPa": [138, 142], "universal_anisotropy_index": 0.17, "bulk_over_shear_modulus": 1.46, "young_moduli_along_x_y_z_GPa": [284, 284, 284], "linear_compressibilities_along_x_y_z_per_TPa": [1.63, 1.63, 1.63], "longitudinal_sound_speed_km_per_s": 10.9, "transverse_sound_speed_km_per_s": 6.52, "mean_sound_speed_km_per_s": 7.21, "debye_temperature_K": 1067, "minimum_lattice_thermal_conductivity_W_per_m_K": 3.3}, "structure": {"cell": {"a": 7.209}, "sites": [["Be", "8c", 0.1812, 0.1812, 0.1812], ["B", "12d", 0.25, 0.5, 0], ["O", "24g", 0.1381, 0.1381, 0.4001], ["Se", "2a", 0, 0, 0]], "relaxed_in": "r²SCAN", "starting_structure": "a guess, made by putting other elements into another crystal's structure, and relaxing or resizing it with learned potentials"}, "ground_state": {"method": "r²SCAN", "program": "dft", "energy_above_hull_meV_per_atom": 0, "magnetic_order": "none"}, "run_times": {"this_property": ["r²SCAN relaxation in a fixed cell for the elastic constants, 2 runs (23 atoms, 5×5×5 k-mesh): 23 s (4 steps) and 24 s (5 steps) on 16 vCPUs (Intel Xeon)."]}}